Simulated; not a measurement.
{"material": "perovskite BaTiO₃ with 6 Ca for Ba and 6 Hf for Ti in 8 formula units, with its cations in a quasi-random order, stress-free", "wanted": "its energy against competing phases", "series": ["perovskite ATiO₃ with 6 Ca for A and 6 Hf for Ti in 8 formula units, with its cations in a quasi-random order, stress-free: A changes", "perovskite BaTiO₃ with 6 M for Ba and 6 Hf for Ti in 8 formula units, with its cations in a quasi-random order, stress-free: M changes", "perovskite BaTiO₃ with 6 Ca for Ba and 6 M for Ti in 8 formula units, with its cations in a quasi-random order, stress-free: M changes", "perovskite BaTiO₃ with 6 Ca for Ba in 8 formula units, made neutral, with its cations in a quasi-random order, stress-free: what makes it neutral changes", "perovskite BaTiO₃ with n times 1 Ca for Ba and 1 Hf for Ti, with its cations in a quasi-random order, stress-free: the share changes"], "method": "Plane-wave PAW DFT in VASP 6.6.1 (a patched build, r10), at 0 K and without spin, in a neutral periodic cell, Ba₂Ca₆Ti₂Hf₆O₂₄. It has a cutoff of 600 eV, mostly the GW potentials, a correction for Pulay stress, and 8 k-points, moved a quarter of a step off Γ. Its cations' order is the one in that cell whose pair correlations are nearest to a random alloy's. The learned potential PET-MAD searched for distortions from 34 shaken starts, and PBEsol relaxed its lowest 2 minima and went on from the lowest. As the cell repeats, its remaining Ba and Ti atoms form endless rows of sites under 4 Å apart. Each functional relaxed the atoms and the lattice itself, and went on downhill wherever a vibration at Γ was unstable, alone or with a strain, whose stiffness was taken from the learned potential. So only distortions with this cell's period were tried. Each other phase has its own search and relaxations, in a cell and on a k-mesh of its own. HSE06's energies are for the r²SCAN+rVV10 structures, as PBEsol's on a fine k-mesh plus the hybrid's change from it on a coarse one.", "definitions": "A formula unit is that of the undoped host, BaTiO₃, with its share of any added or missing atoms. Energies have no zero-point or thermal part, and no surfaces. A cell's framework is the bonds of the cations on Ti's sites, up to 1.3 times each one's mean length. The cell counts as its phase while it keeps most of the ideal framework's bonds, gains few others, and keeps roughly its shape, so it may be tilted, distorted, or rebuilt around a dopant. Coordinations are Hoppe's effective ones. Other compounds of these elements, which weren't tried, may lie lower.", "known_errors": ["These energies have no check against measurements for such oxides.", "In four cases, finer k-meshes moved these energies by up to 1.5 meV per formula unit (6% of that difference), and HSE06's by up to 4 meV (1% of that one).", "A doped cell is one arrangement, and not an average over them. So the arrangement, and the cell's shape, can decide the sign of a change, and of a trend with the share.", "The learned potential slightly favours polar forms. Of the first 135 cells that were searched again from another seed, two ended lower, by 1 and 4 meV per formula unit. "], "a_formula_unit_could_split_into": {"perovskite BaTiO₃": 0.25, "perovskite CaHfO₃": 0.75}, "its energy over the compounds into which it could split, in meV per formula unit": {"r²SCAN+rVV10": 143.9, "PBEsol": 135.4, "LDA": 151.7, "HSE06": 128.0, "methods_agree_on_the_sign": "yes"}, "each_phase_in_r²SCAN+rVV10": {"perovskite": {"space_group": "Cc", "a_b_c_A": [3.99, 4.012, 3.99], "volume_per_formula_unit_A3": 63.87, "mean_bond_A_and_coordination": {"Ba": [2.81, 9.9], "Ca": [2.473, 6.8], "Hf": [2.073, 5.9], "Ti": [1.936, 5.0]}, "framework's_bonds": {"ideal": 48, "lost": 0, "new": 0}, "largest_shift_from_an_ideal_site_A": 0.64, "HSE06_gap_eV": 4.9}, "perovskite BaTiO₃": {"space_group": "R3m", "a_b_c_A": [4.005, 4.005, 4.007], "volume_per_formula_unit_A3": 64.27, "mean_bond_A_and_coordination": {"Ba": [2.829, 11.9], "Ti": [1.952, 5.1]}, "framework's_bonds": {"ideal": 24, "lost": 0, "new": 0}, "largest_shift_from_an_ideal_site_A": 0.19, "HSE06_gap_eV": 3.87}, "perovskite CaHfO₃": {"space_group": "Pnma", "a_b_c_A": [3.98, 3.98, 3.971], "volume_per_formula_unit_A3": 62.87, "mean_bond_A_and_coordination": {"Ca": [2.443, 6.4], "Hf": [2.079, 6.0]}, "framework's_bonds": {"ideal": 24, "lost": 0, "new": 0}, "largest_shift_from_an_ideal_site_A": 0.62, "HSE06_gap_eV": 6.17}}, "run_times": ["a search with the learned potential PET-MAD, 3 runs (20 to 40 atoms): 56 to 249 s each on 16 vCPUs (AMD EPYC, Intel Xeon).", "PBEsol permittivity and Born charges by perturbation theory in Quantum ESPRESSO (40 atoms): 2,765 s on 32 vCPUs (AMD EPYC).", "PBEsol forces on displaced atoms in Quantum ESPRESSO, 3 runs (40 atoms): 464 to 534 s each on 32 vCPUs (AMD EPYC)."]}